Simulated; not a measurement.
{"property": "nucleation of a metal on a surface: a small cluster, flat against heaped", "metal": "Mg", "atoms": 3, "substrate": "α-cristobalite SiO₂(101) with 2.4 OSiMe₃ and 2.4 OH per nm²", "series": ["Mg clusters on α-cristobalite SiO₂(101) with 2.4 OSiMe₃ and 2.4 OH per nm², by the number of atoms", "Clusters of 3 atoms on α-cristobalite SiO₂(101) with 2.4 OSiMe₃ and 2.4 OH per nm², by the metal", "Clusters of 3 Mg atoms, by the substrate"], "slab": "The slab was cut from the bulk crystal, with two sheets of tetrahedra. Its lowest layers are held at the bulk's places, and their cut bonds are capped with H. Its top was annealed with the learned potential PET-MAD-S 1.6, and r²SCAN+rVV10 then chose among several forms. SiMe₃ took the place of H in half of the silanols. Its cell has 160 atoms. The groups are crowded, and this is one of several ways to place them.", "method": "Plane-wave PAW DFT, with a dipole correction, a 2×2 k-mesh and 0.03 eV of Gaussian smearing, from which the energies are extrapolated to none. r²SCAN+rVV10 (cutoff 570 eV) chose the structures. PBEsol (510 eV) and rev-vdW-DF2 (510 eV) relaxed those again wherever they give a value, with no wider search. All are on r²SCAN+rVV10's lattice. In the DFT code each final energy had a search for lower electronic states with collinear spins, which doesn't try every magnetic order. There is no spin–orbit, zero-point or thermal term, and no vibrations were calculated. The free atom is in each method's lowest state, which needn't be the real atom's.", "search": "The learned potentials PET-MAD-S v1.6.0 and PET-OMat-S v1.0.0 (with D3) and a third one relaxed 474 random, grown and altered starts, some of them as deep as the lone adatom, and any that split or came within 4.3 Å of its periodic image was dropped. r²SCAN+rVV10 at 450 eV on a 1×1 k-mesh shifted off Γ began to relax 30 of their low structures, and went on with 8, of which 3 had the full settings. A potential also chose some of the relaxations' steps, but every structure here ends on DFT's own forces (at most 0.06 eV/Å, or 0.08 in the other relaxed methods).", "definitions": "A cluster is heaped if an atom sits on top of others, or stands over 1.2 Å above one and clearly further from the slab, so an upright one counts. Any other is called flat, and can be tilted, puckered or even three-dimensional. Either may be a saddle. One under which a bond of the slab has parted counts apart, as reacted. Reactions, alloying and defects weren't searched for. But for their difference, the energies are of the lower of flat and heaped, and a positive binding is a gain.", "known_errors": "This method missed our own marks against measurements. In r²SCAN+rVV10, dimers' binding on metals had a median error of 47% (0.09 eV; always guessing the measured median gives 34%), too strong in 6 of 14, with the right sign in 10 of 11 changes over 0.1 eV. Lone atoms' binding, nearly all on metals, had a median error of 26% (0.53 eV; always guessing the measured median gives 15%), too strong in 21 of 26, with the right sign in 48 of 62 changes over 0.1 eV. Whether the flat cluster of six is the lower gave the observed wetting in 50 of 59 pairs, and wrongly said 'wets' in 9 and 'does not wet' in 0, while guessing that metals alone are wetted gets 50. No nitride, silica or passivated face was among these. A search of twice the effort from another seed, on 25 random pairs of this sort, ended over 0.1 eV lower for 8 of 129 structures and as much higher for 1 (by at most 1.2 eV, or 11% of that one's binding against free atoms). It found 6 forms that the first hadn't, and missed 3. With a denser mesh (and a metal one layer thicker) or a wider sheet, the binding per atom of 12 clusters of four against free atoms moved by at most 0.09 eV (2%). Heaped less flat moved by at most 0.11 eV (10% of its mean size), but for one case whose new search missed the lowest heap, by 2.0 eV.", "doubts": ["Some of these results are doubtful; see the notes after them."], "note": "Its flat form's atoms differ in height by 0.9 Å, so that form isn't a level layer. Its heaped form reaches 3.8 Å deeper than the flat one, into the surface or a hollow of it, and so isn't a mound on top.", "energies_eV": {"heaped less flat, for the whole cluster (positive if flat is lower)": {"r²SCAN+rVV10": -0.33, "PBEsol": -0.21, "rev-vdW-DF2": -0.19}, "binding per atom, against lone adatoms": {"r²SCAN+rVV10": 0.25, "PBEsol": 0.25, "rev-vdW-DF2": 0.12}, "binding of the last atom, against a lone adatom": {"r²SCAN+rVV10": 0.64, "PBEsol": 0.64, "rev-vdW-DF2": 0.32}, "energy per atom over the bulk metal": {"r²SCAN+rVV10": 1.4, "PBEsol": 1.35, "rev-vdW-DF2": 1.09}, "binding per atom, against free atoms": {"r²SCAN+rVV10": 0.42, "PBEsol": 0.36, "rev-vdW-DF2": 0.28}}, "agreement_on_the_sign": {"heaped less flat, for the whole cluster (positive if flat is lower)": "all 3 methods agree", "binding per atom, against lone adatoms": "all 3 methods agree"}, "structures_in_r²SCAN+rVV10": {"surface_cell_ang": [[12.86, 0.0], [-2.05, 12.69]], "flat": {"shape": "planar", "raised_atoms": 0, "distances_between_neighbours_ang": [3.22, 3.24, 3.25], "each_atom's_nearest_in_the_slab_ang": ["H 3.40", "H 3.26", "H 3.39"], "heights_over_the_clean_slab's_highest_atom_but_H_ang": [2.98, 2.46, 2.12], "largest_move_of_a_slab_atom_but_H_ang": 0.11, "bader_charge_e": 0.13, "atoms'_Hirshfeld_moments_muB": [0.0, 0.0, 0.0], "moment_of_the_cell_muB": 0.0, "highest_filled_and_lowest_empty_level_on_the_mesh_from_the_vacuum_eV": [-4.32, -2.27], "binding_within_the_cluster_lifted_off_and_frozen_eV": 0.62, "binding_of_that_frozen_cluster_to_the_slab_eV": 0.3, "distance_to_its_periodic_image_ang": 9.7, "atoms_from_its_middle_ang": ["Mg -1.67 -0.69 0.46", "Mg 1.50 -1.13 -0.06", "Mg 0.17 1.81 -0.40"], "nearest_slab_atoms_ang": ["H -0.36 -0.64 -2.69", "H 2.70 0.94 -2.58", "H -2.53 0.26 -2.87", "H 1.21 3.22 -3.52", "H -1.07 -3.64 -1.54", "H -3.30 -1.99 -2.52", "H -2.82 1.96 -2.50"]}, "heaped": {"shape": "planar", "raised_atoms": 2, "distances_between_neighbours_ang": [3.07, 3.13, 3.23], "each_atom's_nearest_in_the_slab_ang": ["O 2.16", "H 2.91, H 3.03, H 3.21", "H 3.34"], "heights_over_the_clean_slab's_highest_atom_but_H_ang": [-1.65, 0.85, 1.24], "largest_move_of_a_slab_atom_but_H_ang": 0.97, "bader_charge_e": 0.38, "atoms'_Hirshfeld_moments_muB": [0.0, 0.0, 0.0], "moment_of_the_cell_muB": 0.0, "highest_filled_and_lowest_empty_level_on_the_mesh_from_the_vacuum_eV": [-3.84, -2.17], "binding_within_the_cluster_lifted_off_and_frozen_eV": 0.6, "binding_of_that_frozen_cluster_to_the_slab_eV": 0.65, "distance_to_its_periodic_image_ang": 10.7, "atoms_from_its_middle_ang": ["Mg 0.00 0.47 -1.80", "Mg 1.18 -1.20 0.71", "Mg -1.18 0.73 1.09"], "nearest_slab_atoms_ang": ["O -0.88 1.48 -3.49", "H -1.28 2.35 -3.34", "H 3.59 -0.39 -0.70", "H 2.09 -1.32 -2.97", "H -0.51 -3.04 -1.01", "H 1.49 2.61 -0.09", "H -1.53 -2.90 0.42", "H -2.44 -1.44 -2.63", "O -0.15 -0.53 -4.93", "H -0.63 3.75 -0.22", "Si -0.96 0.86 -5.04"]}}, "lone_adatom": {"binding_against_the_free_atom_eV": {"r²SCAN+rVV10": 0.16, "PBEsol": 0.11, "rev-vdW-DF2": 0.16}, "in_r²SCAN+rVV10": {"each_atom's_nearest_in_the_slab_ang": ["H 2.95, H 3.11, H 3.23, O 3.32, H 3.38"], "heights_over_the_clean_slab's_highest_atom_but_H_ang": [-1.13], "largest_move_of_a_slab_atom_but_H_ang": 0.3, "bader_charge_e": 0.17, "atoms'_Hirshfeld_moments_muB": [0.0], "moment_of_the_cell_muB": 0.0, "highest_filled_and_lowest_empty_level_on_the_mesh_from_the_vacuum_eV": [-4.18, -1.13]}}, "free_atom's_unpaired_electrons": {"r²SCAN+rVV10": 0.0, "PBEsol": 0.0, "rev-vdW-DF2": 0.0, "HSE06+D3(BJ)": 0.0}, "bulk_metal_cohesive_energy_eV": {"r²SCAN+rVV10": 1.82, "PBEsol": 1.72, "rev-vdW-DF2": 1.37}, "clean_slab_in_r²SCAN+rVV10": {"band_edges_from_the_vacuum_on_a_2x2_mesh_through_Gamma_eV": [-6.86, -0.93]}, "other_runs": "Those of the lone adatom, the clean slab and the other references are in this pair's record of two atoms, and each smaller cluster's in its own.", "notes_on_the_results": {"doubts": ["The lone adatom lies 1.1 Å below the slab's highest atom but H, and so in the surface or a hollow of it.", "An atom of the heaped cluster of 2 lies 1.1 Å below the slab's highest atom but H, and so in the surface or a hollow of it.", "Under the heaped cluster, a slab atom over 4.5 Å away moved by 1.0 Å, so its energy may include a change of the surface itself.", "An atom of the heaped cluster lies 1.6 Å below the slab's highest atom but H, and so in the surface or a hollow of it.", "In r²SCAN+rVV10 the lone adatom has sunk into the surface, while 2 of the 3 atoms of the cluster that the energies use lie over 1.5 Å higher. So its bindings against lone adatoms include the cost of bringing those up, and don't say how atoms bind when they meet on top of the surface."]}, "run_times": ["relaxations with a learned potential, and not DFT, 4 runs (163 atoms): 1 to 24 s each on one shared H100.", "search for a cluster's structures on the learned potential PET-MAD-S v1.6.0 (163 atoms): 1,588 s on 8 vCPUs (Intel Xeon).", "search for a cluster's structures on the learned potential PET-OMat-S v1.0.0 (163 atoms): 1,643 s on 8 vCPUs (Intel Xeon).", "r²SCAN+rVV10 points of a first look at a cluster, in the DFT code, 9 runs (163 atoms): 12 to 13 s each on one H100.", "r²SCAN+rVV10 points of a first look at a cluster (first steps chosen on PET-MAD-S v1.6.0, corrected to them), in the DFT code, 8 runs (163 atoms): 23 to 39 s each on one H100.", "r²SCAN+rVV10 points of a first look at a cluster (first steps chosen on PET-OMat-S v1.0.0, corrected to them), in the DFT code, 12 runs (163 atoms): 19 to 37 s each on one H100.", "r²SCAN+rVV10 points that relax a cluster, in the DFT code, 7 runs (163 atoms): 11 to 19 s each on one H100.", "r²SCAN+rVV10 points that relax a cluster (first steps chosen on PET-OMat-S v1.0.0, corrected to them), in the DFT code (163 atoms): 44 s on one H100.", "r²SCAN+rVV10 points that relax a cluster, with the search for lower states, in the DFT code, 2 runs (163 atoms): 20 to 22 s each on one H100.", "r²SCAN+rVV10 points that relax a cluster, with the search for lower states (first steps chosen on PET-OMat-S v1.0.0, corrected to them), in the DFT code (163 atoms): 48 s on one H100.", "search for a cluster's structures at the lone adatom's depth, on the learned potential PET-MAD-S v1.6.0, 2 runs (163 atoms): 526 to 594 s each on 16 vCPUs (AMD EPYC).", "search for a cluster's structures at the lone adatom's depth, on the learned potential PET-OMat-S v1.0.0, 2 runs (163 atoms): 266 to 397 s each on 16 vCPUs (AMD EPYC, Intel Xeon).", "PBEsol points that relax a cluster, with the search for lower states, in the DFT code (163 atoms): 22 s on one H100.", "rev-vdW-DF2 points that relax a cluster, with the search for lower states, in the DFT code (163 atoms): 23 s on one H100.", "r²SCAN+rVV10 single points of a cluster lifted off its slab, with the search for lower states, in the DFT code, 2 runs (3 atoms): 11 to 12 s each on one H100.", "PBEsol points that relax a cluster, with the search for lower states (first steps chosen on PET-OMat-S v1.0.0, corrected to them), in the DFT code (163 atoms): 43 s on one H100.", "rev-vdW-DF2 points that relax a cluster, with the search for lower states (first steps chosen on PET-OMat-S v1.0.0, corrected to them), in the DFT code (163 atoms): 46 s on one H100."]}